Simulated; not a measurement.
{"property": "local vibrational modes of a defect", "host": "α-Al₂O₃", "formula": "Al2O3", "defect": "N on a site of O paired with a vacancy of O", "symbol": "N_O–v_O", "charge": "-1", "space_group_of_the_host": "R-3c", "series": ["Local modes of N on a site of O paired with another defect, in α-Al₂O₃", "Local modes of N_O–v_O in α-Al₂O₃, by charge", "Local modes of N_O–v_O(-1) across hosts"], "method": "Every value is calculated by DFT, and not measured, in the plane-wave PAW program VASP 6.6.1, and is in the meta-GGA r²SCAN unless it's under another method's name. The cell has 80 sites, on the lattice of r²SCAN in our DFT code, with one mean-value k-point, a cutoff of 500 eV and the PAW files Al, N_GW_new and O_GW_new. Its charge has a uniform background, and its forces no correction for that. Each run began with a rough one in PBEsol, from neutral atoms, whose mismatch in charge can set off a BRMIX warning there. The form and spin that it starts from were the lowest at this charge in HSE06, in a search of many sites, shapes and spins in our DFT code, on an earlier build, in which this charge is stable for some Fermi levels. That leaves out states whose carrier spreads into the host's bands. Such a search misses a lower form in about 4% of cases. r²SCAN relaxed that start, and moved the light atom (N#1) by ±0.02 Å along three axes. The other force constants began as the perfect supercell's in r²SCAN, with guessed springs for new bonds. Those that a local mode needs were then calculated, by further moves along it, until at least 95% of it lay along calculated moves. That analysis is by our own code. To compare methods, the screened hybrid HSE06 and the GGAs PBEsol and RPBE were each set to relax the defect in that cell, and to move it there along the highest of those modes, up to three (only the highest of a degenerate set), allowing for a small change in their shape. All keep that one lattice. Each method's own would change its values. There is no dispersion term, spin–orbit coupling, temperature or zero-point expansion of the lattice.", "lab_check": "For modes of heavier atoms, r²SCAN passed a check against 45 measured lines in semiconductors, with none in an oxide. It found no mode for one. Its harmonic values of the rest were 2.0% off on average and 9% at worst, and its changes between defects in one host were 8% off, with the right sign in 269 of the 270 that were over 3%. HSE06 was about 2% off, and PBEsol and RPBE 3 to 4% too low. Over both H and heavier atoms, 45 isotope shifts were 4.6% off. Most of the measured lines were read in abstracts, reviews and tables, and no mode in a gap of the host's bands was among them.", "known_error": "In 95 defects in oxides, nitrides and other crystals with wide gaps, a cell of about twice this size changed local modes by 0.5% on average and 2.6% at most, but for one that relaxed otherwise. A 2×2×2 k-mesh changed those of about 120 defects by 0.2% on average and 3% at most. Harder PAW files at 950 eV changed 115 defects' modes by 0.5% on average and 7% at most. Moving every atom changed three defects' by at most 0.2%. A mode near a band's edge can count as local in one cell and not in another, and one can be missed if it's weakly localised, above all in a gap, or if it lies mostly on a displaced neighbour. Under 1,000 cm⁻¹ HSE06's values, which come from its forces, are now and then rough. ", "definitions": "A local mode here lies outside the perfect crystal's phonon bands (over 1% above their top, or in a gap and 2.5% clear of them), and has at least 30% of its kinetic energy on the light atoms and their neighbours. The defect's other atoms may have modes of their own, which are given apart, and only where they were calculated and lie over 2% above the bands. The point group is that of the atoms within about 3 Å of the defect, to 0.05 Å. Modes that it makes degenerate are given as one, at their mean, since the cell's shape and its k-points can split them, and can lower the point group too. Wavenumbers are harmonic unless they're called anharmonic, and are for each element's commonest isotope. Whether a mode shows in infrared absorption or Raman scattering isn't calculated. A light atom's force constants and own wavenumbers are with every other atom held, along its three principal axes, and aren't lines of a spectrum. Its quartiles are those of the wavenumbers among which its kinetic energy along that axis is shared once all atoms move. Inside the host's bands these are rough, since they rest mostly on the perfect crystal's force constants, and are no sharp lines. A small v is a vacancy.", "structure_in_r²SCAN": {"shape": "One N lies on a 4-fold site of O, with 4 Al at 1.82 to 1.88 Å. A 4-fold site of O is empty, 2.47 Å from the N.", "point_group": "C1", "atoms_Å": {"N#1": "0.000 0.000 0.000", "Al#2": "0.673 -1.492 -0.805", "Al#3": "-1.653 -0.144 0.795", "Al#4": "0.634 1.180 -1.316", "Al#5": "0.630 1.198 1.308"}, "largest_force_left_eV/Å": 0.009}, "electrons_in_r²SCAN": {"net_spin_μB": 0, "least_gap_within_one_spin_at_the_k_point_eV": 5.0, "energies_of_other_net_spins_above_it_unrelaxed_eV": {"2 μB": 4.02}}, "top_of_the_host's_phonon_bands_in_r²SCAN": "877 cm⁻¹, from the force constants of a perfect cell of 190 sites. Those lack the long-range field of the longest longitudinal optical waves, which may lie higher, or in a gap. Without that field a gap among the optical bands can also close, and a mode in it then isn't listed.", "local_modes": [{"r²SCAN_wavenumber_cm⁻¹": 933, "degeneracy": 1, "lies": "6% above the host's phonon bands", "shares_of_its_kinetic_energy": {"N#1": 0.74, "Al#2": 0.07, "Al#3": 0.03}, "moves_for_a_longest_of_1": {"N#1": "-0.48 0.53 0.70", "Al#2": "0.08 -0.16 -0.12", "Al#3": "0.10 -0.02 -0.08", "Al#4": "0.04 0.00 -0.06", "Al#5": "0.01 -0.06 -0.07"}, "changes_of_bonds_with_those_moves": {"N#1–Al#2": 1.14, "N#1–Al#3": -0.82, "N#1–Al#4": 0.38, "N#1–Al#5": -0.75}, "direction_of_N#1's_move": "46° from the c axis", "isotopes_in_r²SCAN": [{"change": "¹⁵N in place of ¹⁴N at N#1", "wavenumber_cm⁻¹": 910, "shift_cm⁻¹": -22.7}], "by_method_cm⁻¹": {"r²SCAN": 933, "HSE06": 929, "PBEsol": 915, "RPBE": 928, "r²SCAN with harder PAW files at 950 eV": 933}, "methods'_range_as_%_of_their_mean": 1.8}], "light_atoms_in_r²SCAN": [{"atom": "N#1", "neighbours_Å": {"Al#2": 1.825, "Al#3": 1.84, "Al#4": 1.878, "Al#5": 1.883}, "principal_axes": [{"axis": "0.48 -0.53 -0.71", "force_constant_eV/Å²": 37.1, "own_wavenumber_cm⁻¹": 849, "quartiles_cm⁻¹": [800, 930, 930]}, {"axis": "-0.53 -0.81 0.25", "force_constant_eV/Å²": 28.0, "own_wavenumber_cm⁻¹": 737, "quartiles_cm⁻¹": [700, 790, 850]}, {"axis": "0.70 -0.25 0.66", "force_constant_eV/Å²": 16.3, "own_wavenumber_cm⁻¹": 563, "quartiles_cm⁻¹": [440, 560, 650]}]}], "bonds_by_method_Å": {"mean from N#1 to Al#2, Al#3, Al#4 and Al#5": {"r²SCAN": 1.856, "HSE06": 1.856, "PBEsol": 1.858, "RPBE": 1.855, "r²SCAN with harder PAW files at 950 eV": 1.856}}, "host_crystal": {"primitive_cell_Å": ["-4.7596 0.0000 0.0000", "2.3798 -4.1219 0.0000", "-2.3798 1.3740 4.3321"], "supercell_matrices": {"80 sites": [[-2, -2, 0], [-2, 0, 0], [0, 0, -2]]}}, "run_times": ["r²SCAN relaxation, force constants and local modes, in VASP, in the small cell (79 atoms): 998 s on 16 vCPUs (AMD EPYC).", "HSE06 relaxation and displacements, in VASP, in the small cell (79 atoms): 662 s on 16 vCPUs (Intel Xeon).", "PBEsol relaxation and displacements, in VASP, in the small cell (79 atoms): 142 s on 16 vCPUs (Intel Xeon).", "RPBE relaxation and displacements, in VASP, in the small cell (79 atoms): 242 s on 16 vCPUs (AMD EPYC).", "r²SCAN relaxation and displacements, in VASP, in the small cell, with harder PAW files at 950 eV (79 atoms): 732 s on 16 vCPUs (AMD EPYC).", "r²SCAN single point at another spin, in VASP, in the small cell (79 atoms): 85 s on 16 vCPUs (Intel Xeon)."]}